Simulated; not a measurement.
{"series": "Wet etching by HF₂⁻ with NH₄⁺, with 3 further water molecules: Si–NHSiH₃, with NH₂ or F on the centre", "what_changes": "the number of F groups on the centre", "about": "These values are gathered from the members' own records, and the series may have further members that aren't given here. A pair of members is compared in the methods that have both. The methods disagree on it if two put it in opposite orders, each by more than any stated margin, and it's otherwise too close to tell if one is within that margin. Signs are counted likewise. A percentage is null where the mean size is within the margin. Agreement between methods doesn't show that they're right.", "quantities": [{"quantity": "the free-energy barrier at 25 °C, in kJ/mol, as the largest rise from the separate reactants, their complex or an intermediate", "methods_and_checks": ["Each cluster is a free molecule, whose name gives the bond that breaks after a dash, or as atoms 1 and 2 of its SMILES, and one step's rate isn't a film's etch rate. The functionals' values are def2-TZVPD single points by PySCF 2.15.1, in SMD water unless another continuum is named, on B3LYP-D4's structures, which a learned potential proposed, and with B3LYP-D4's vibrations. Any CCSD(T) is Psi4 1.11's DLPNO, with MP2's correction to the basis limit and ωB97M-V's solvation. The separate reactants are the cluster alone, and the etchant with its waters, each at 1 mol/L but for water, which is pure. Every method's barrier is along the path whose top is the lowest found by ωB97M-V, though it may start from a minimum beside that path, and every method's highest free energy is on that same path, which needn't be the lowest by the other methods. These calculations missed their check against measurements. ωB97M-V's barriers are 13 kJ/mol (17%) off on average for molecules in water, and order 49 of 53 clearly different pairs rightly, but its differences are about as far off as the measured ones are large. Against films' etch rates it's 27 kJ/mol (30%) off for Si, Ge and their compounds, and 44 (54%) too low for metals' oxides. It orders only 24 of 35 clear pairs of films rightly, and wrongly makes nitride faster than silica in dilute HF, and Ge slower than Si in H₂O₂.", "The etchant's parts start together, and the cost of bringing them together from a dilute bath is left out."]}, {"quantity": "the path's highest free energy above the separate reactants at 25 °C, in kJ/mol", "methods_and_checks": ["Each cluster is a free molecule, whose name gives the bond that breaks after a dash, or as atoms 1 and 2 of its SMILES, and one step's rate isn't a film's etch rate. The functionals' values are def2-TZVPD single points by PySCF 2.15.1, in SMD water unless another continuum is named, on B3LYP-D4's structures, which a learned potential proposed, and with B3LYP-D4's vibrations. Any CCSD(T) is Psi4 1.11's DLPNO, with MP2's correction to the basis limit and ωB97M-V's solvation. The separate reactants are the cluster alone, and the etchant with its waters, each at 1 mol/L but for water, which is pure. Every method's barrier is along the path whose top is the lowest found by ωB97M-V, though it may start from a minimum beside that path, and every method's highest free energy is on that same path, which needn't be the lowest by the other methods. These calculations missed their check against measurements. ωB97M-V's barriers are 13 kJ/mol (17%) off on average for molecules in water, and order 49 of 53 clearly different pairs rightly, but its differences are about as far off as the measured ones are large. Against films' etch rates it's 27 kJ/mol (30%) off for Si, Ge and their compounds, and 44 (54%) too low for metals' oxides. It orders only 24 of 35 clear pairs of films rightly, and wrongly makes nitride faster than silica in dilute HF, and Ge slower than Si in H₂O₂.", "The etchant's parts start together, and the cost of bringing them together from a dilute bath is left out."], "members": [{"member": "Si(NH₂)₃–NHSiH₃", "ωB97M-V": 16.3, "PBE0-D3(BJ)": 20.9, "r²SCAN-D4": 10.3, "LC-ωPBE-D3(BJ)": 16.5, "ωB97M-V in C-PCM": 36.0}, {"member": "SiF₃–NHSiH₃", "ωB97M-V": 29.9, "PBE0-D3(BJ)": 27.6, "r²SCAN-D4": 27.4, "LC-ωPBE-D3(BJ)": 27.6, "ωB97M-V in C-PCM": 34.4}], "agreement": {"margin": 4.0, "all methods": {"on_each_member's_sign": {"agree": 2, "disagree": 0}, "on_each_pair's_order": {"agree": 0, "disagree": 0, "too_close_to_tell": 1}}, "PBE0-D3(BJ) against ωB97M-V": {"on_each_member's_sign": {"agree": 2, "disagree": 0}, "on_each_pair's_order": {"agree": 1, "disagree": 0}, "mean_difference": 1.15, "mean_absolute_difference_as_percent_of_the_mean_size": 14.9, "mean_absolute_difference_in_changes_between_members_as_percent_of_their_mean_size": 50.7}, "r²SCAN-D4 against ωB97M-V": {"on_each_member's_sign": {"agree": 2, "disagree": 0}, "on_each_pair's_order": {"agree": 1, "disagree": 0}, "mean_difference": -4.25, "mean_absolute_difference_as_percent_of_the_mean_size": 18.4, "mean_absolute_difference_in_changes_between_members_as_percent_of_their_mean_size": 25.7}, "LC-ωPBE-D3(BJ) against ωB97M-V": {"on_each_member's_sign": {"agree": 2, "disagree": 0}, "on_each_pair's_order": {"agree": 1, "disagree": 0}, "mean_difference": -1.05, "mean_absolute_difference_as_percent_of_the_mean_size": 5.4, "mean_absolute_difference_in_changes_between_members_as_percent_of_their_mean_size": 18.4}, "ωB97M-V in C-PCM against ωB97M-V": {"on_each_member's_sign": {"agree": 2, "disagree": 0}, "on_each_pair's_order": {"agree": 0, "disagree": 0, "too_close_to_tell": 1}, "mean_difference": 12.1, "mean_absolute_difference_as_percent_of_the_mean_size": 52.4, "mean_absolute_difference_in_changes_between_members_as_percent_of_their_mean_size": 111.8}}}]}